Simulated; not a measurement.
{"material": "amorphous Si₉₂Mg₈ oxide", "family": "silicate, aluminate and oxynitride glasses", "design": {"Al": 0, "Mg": 8, "Sr": 0, "La": 0, "Y": 0, "Sc": 0, "Ta": 0, "Ti": 0, "nitrogen": 0}, "nominal_atomic_percent": {"Si": 31.51, "Mg": 2.74, "O": 65.75}, "method": "One small cell of this glass, which a learned potential quenched from the melt. r²SCAN in the DFT code relaxed the atoms without spin, in a cell whose volume the potential had set, and HSE06 was run on the result. A gap lies between a cell's highest filled and lowest empty levels at Γ, so tail and defect states count. The formation energy is from the elements' crystals and O₂ and N₂ molecules, with no correction. The quench is many orders of magnitude faster than any real melt's, and the glass has no hydrogen or pores, so a deposited film may be denser or lighter. This composition may crystallise or unmix when it is really melted.", "check_against_measurements": "None of these values has been checked against measurements.", "atoms_in_the_cell": {"Mg": 2, "O": 52, "Si": 25}, "shows_crystalline_order": false, "formation_energy_ev_per_atom": -2.899, "r2scan_gap_ev": 4.958, "hse06_gap_ev": 6.049, "relaxation": {"converged": true, "steps": 4, "energy_change_ev": -0.074, "largest_force_left_ev_per_angstrom": 0.06}, "structure_from_the_learned_potential": {"cubic_cell_side_angstrom": 10.559, "positions_angstrom": {"Mg": [[6.358, 2.271, 8.913], [9.425, 9.621, 0.34]], "O": [[5.666, 5.617, 2.265], [6.544, 1.448, 0.032], [8.445, 8.194, 9.597], [9.446, 0.483, 9.731], [2.316, 5.902, 8.223], [6.472, 7.214, 8.052], [7.424, 4.726, 3.923], [3.976, 9.626, 0.955], [7.244, 0.696, 2.551], [1.014, 6.203, 5.903], [3.564, 10.089, 6.197], [2.952, 4.839, 2.843], [9.253, 3.106, 8.836], [6.921, 9.493, 6.889], [6.587, 6.744, 0.126], [6.835, 4.073, 8.649], [9.152, 10.379, 4.23], [2.987, 4.614, 5.646], [2.707, 1.728, 7.253], [0.49, 7.429, 9.461], [4.986, 3.924, 4.206], [0.558, 2.434, 2.629], [8.8, 2.372, 3.871], [0.193, 8.487, 4.566], [8.739, 2.423, 1.282], [5.371, 1.098, 7.349], [7.448, 7.113, 5.71], [1.133, 3.833, 7.29], [4.234, 9.464, 3.694], [9.037, 5.648, 9.291], [3.495, 7.393, 2.197], [1.189, 6.603, 3.122], [5.95, 8.258, 2.151], [8.097, 6.72, 2.342], [2.075, 6.045, 0.506], [1.248, 0.168, 3.711], [6.314, 3.096, 2.093], [7.881, 1.26, 7.721], [10.212, 9.391, 2.011], [5.035, 8.008, 5.854], [9.509, 7.302, 7.272], [0.094, 1.354, 7.602], [0.812, 2.187, 5.316], [2.653, 7.848, 4.999], [9.459, 6.135, 4.656], [3.158, 7.968, 9.595], [2.869, 2.456, 3.9], [8.625, 4.881, 6.847], [9.646, 4.566, 2.553], [3.667, 10.434, 8.901], [5.718, 9.006, 9.688], [6.988, 0.957, 5.203]], "Si": [[8.811, 6.328, 6.141], [8.365, 4.41, 8.414], [8.036, 0.932, 3.956], [9.556, 7.115, 8.882], [8.683, 5.582, 3.356], [2.025, 6.793, 9.584], [2.412, 6.201, 2.121], [1.392, 1.773, 3.868], [6.093, 4.301, 3.12], [10.489, 9.722, 3.54], [9.588, 2.953, 2.557], [6.821, 0.52, 6.729], [7.169, 1.892, 1.403], [4.112, 9.249, 9.929], [3.38, 3.989, 4.175], [6.787, 7.809, 9.513], [3.778, 0.544, 7.426], [9.346, 1.508, 8.554], [3.853, 8.875, 5.164], [1.91, 5.169, 6.779], [6.442, 7.965, 6.604], [4.392, 8.724, 2.255], [1.194, 7.237, 4.636], [6.587, 6.833, 1.741], [1.197, 2.264, 6.879]]}}, "structure_relaxed_by_dft": {"cubic_cell_side_angstrom": 10.559, "positions_angstrom": {"Mg": [[6.368, 2.267, 8.963], [9.483, 9.619, 0.339]], "O": [[5.669, 5.61, 2.252], [6.529, 1.412, 0.053], [8.457, 8.196, 9.592], [9.461, 0.481, 9.73], [2.309, 5.909, 8.214], [6.487, 7.206, 8.041], [7.406, 4.72, 3.918], [3.986, 9.64, 0.944], [7.252, 0.695, 2.568], [1.036, 6.23, 5.902], [3.595, 10.101, 6.18], [2.948, 4.848, 2.827], [9.245, 3.098, 8.847], [6.919, 9.497, 6.888], [6.61, 6.727, 0.119], [6.821, 4.065, 8.703], [9.154, 10.388, 4.25], [2.959, 4.611, 5.624], [2.716, 1.733, 7.248], [0.482, 7.426, 9.452], [4.968, 3.929, 4.204], [0.536, 2.429, 2.636], [8.789, 2.38, 3.87], [0.2, 8.498, 4.587], [8.715, 2.428, 1.286], [5.383, 1.113, 7.381], [7.439, 7.11, 5.692], [1.136, 3.843, 7.287], [4.263, 9.471, 3.673], [9.014, 5.64, 9.295], [3.503, 7.402, 2.18], [1.218, 6.64, 3.123], [5.957, 8.256, 2.122], [8.091, 6.711, 2.355], [2.064, 6.053, 0.501], [1.243, 0.168, 3.714], [6.294, 3.085, 2.092], [7.878, 1.265, 7.744], [10.224, 9.375, 2.029], [5.048, 8.006, 5.836], [9.483, 7.275, 7.271], [0.106, 1.358, 7.605], [0.815, 2.189, 5.313], [2.677, 7.872, 4.983], [9.441, 6.113, 4.672], [3.154, 7.974, 9.601], [2.855, 2.459, 3.877], [8.587, 4.868, 6.867], [9.638, 4.568, 2.556], [3.673, 10.43, 8.89], [5.72, 8.994, 9.687], [6.989, 0.974, 5.216]], "Si": [[8.774, 6.297, 6.148], [8.337, 4.392, 8.436], [8.038, 0.944, 3.969], [9.548, 7.094, 8.879], [8.668, 5.566, 3.363], [2.022, 6.796, 9.581], [2.421, 6.209, 2.113], [1.381, 1.771, 3.859], [6.077, 4.292, 3.111], [10.478, 9.726, 3.549], [9.571, 2.951, 2.552], [6.833, 0.534, 6.745], [7.155, 1.879, 1.412], [4.118, 9.254, 9.926], [3.365, 3.985, 4.153], [6.796, 7.798, 9.507], [3.796, 0.549, 7.416], [9.361, 1.508, 8.562], [3.882, 8.889, 5.143], [1.908, 5.172, 6.77], [6.449, 7.968, 6.598], [4.408, 8.731, 2.235], [1.218, 7.264, 4.635], [6.591, 6.82, 1.735], [1.2, 2.273, 6.871]]}}, "run_times": ["a learned potential's quench at 7 K/ps in LAMMPS, 4 melts to a run, 4 runs (400 atoms): 4,184 to 5,241 s each on 4 vCPUs (AMD EPYC).", "a learned potential's quench of 6 small cells in LAMMPS (79 atoms): 211 s on 4 vCPUs (AMD EPYC).", "r²SCAN relaxation, 6 runs (79 to 81 atoms): 16 to 62 s each on 16 vCPUs (AMD EPYC).", "r²SCAN single point, 6 runs (79 to 81 atoms): 5 to 10 s each on 16 vCPUs (AMD EPYC, Intel Xeon).", "HSE06 single point, 6 runs (79 to 81 atoms): 14 to 28 s each on 16 vCPUs (AMD EPYC)."]}